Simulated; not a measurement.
{"material": "amorphous Si₉₃Mg₇ oxynitride with 24% N", "family": "silicate, aluminate and oxynitride glasses", "design": {"Al": 0, "Mg": 7, "Sr": 0, "La": 0, "Y": 0, "Sc": 0, "Ta": 0, "Ti": 0, "nitrogen": 24}, "nominal_atomic_percent": {"Si": 34.15, "Mg": 2.57, "O": 48.09, "N": 15.19}, "method": "One small cell of this glass, which a learned potential quenched from the melt. r²SCAN in the DFT code relaxed the atoms without spin, in a cell whose volume the potential had set, and HSE06 was run on the result. A gap lies between a cell's highest filled and lowest empty levels at Γ, so tail and defect states count. The formation energy is from the elements' crystals and O₂ and N₂ molecules, with no correction. The quench is many orders of magnitude faster than any real melt's, and the glass has no hydrogen or pores, so a deposited film may be denser or lighter. This composition may crystallise, unmix or lose nitrogen when it is really melted.", "check_against_measurements": "None of these values has been checked against measurements.", "atoms_in_the_cell": {"Mg": 2, "N": 12, "O": 38, "Si": 27}, "shows_crystalline_order": false, "formation_energy_ev_per_atom": -2.39, "r2scan_gap_ev": 3.584, "hse06_gap_ev": 4.53, "relaxation": {"converged": true, "steps": 5, "energy_change_ev": -0.102, "largest_force_left_ev_per_angstrom": 0.058}, "structure_from_the_learned_potential": {"cubic_cell_side_angstrom": 10.141, "positions_angstrom": {"Mg": [[6.525, 5.667, 4.326], [1.075, 2.458, 9.052]], "N": [[4.02, 1.263, 1.553], [7.422, 2.466, 4.515], [1.806, 1.017, 3.189], [8.028, 2.284, 9.33], [0.018, 6.288, 6.627], [2.428, 1.027, 8.223], [8.41, 5.088, 4.507], [6.121, 4.395, 2.778], [9.516, 0.865, 1.31], [6.464, 4.358, 0.286], [5.172, 7.748, 8.699], [8.789, 5.08, 8.966]], "O": [[1.312, 0.896, 5.863], [1.059, 4.127, 8.175], [3.725, 4.065, 1.583], [5.498, 4.172, 5.26], [5.139, 9.055, 0.865], [4.941, 6.417, 1.116], [6.73, 1.034, 1.183], [8.665, 7.671, 4.744], [4.605, 2.069, 3.936], [5.036, 0.916, 9.182], [3.593, 2.99, 9.503], [0.052, 2.856, 4.442], [3.454, 7.013, 3.907], [0.196, 7.219, 0.16], [9.358, 0.482, 4.463], [9.087, 3.726, 6.634], [7.488, 9.787, 8.671], [7.757, 7.452, 9.538], [1.486, 7.837, 2.414], [2.559, 7.059, 7.554], [6.599, 4.02, 7.692], [6.969, 9.799, 4.876], [4.437, 2.694, 7.143], [9.991, 0.976, 8.209], [4.373, 8.161, 6.142], [8.413, 5.828, 1.425], [7.959, 1.175, 6.688], [4.566, 5.559, 7.122], [1.65, 2.291, 0.857], [6.015, 7.557, 4.385], [2.893, 7.609, 0.157], [7.112, 7.932, 6.851], [0.724, 6.044, 4.03], [8.402, 3.149, 1.748], [1.54, 8.072, 5.224], [1.521, 9.691, 0.718], [4.136, 9.608, 3.819], [0.774, 8.919, 7.47]], "Si": [[1.808, 7.227, 3.85], [4.175, 7.124, 7.406], [8.326, 0.995, 8.235], [3.262, 2.655, 0.902], [7.274, 8.278, 5.276], [7.53, 4.471, 1.675], [8.213, 1.737, 0.895], [3.865, 1.79, 8.398], [4.521, 7.704, 0.181], [5.879, 3.088, 4.036], [8.803, 3.552, 5.012], [0.635, 1.316, 4.454], [4.433, 8.17, 4.525], [7.454, 3.924, 9.071], [1.187, 0.353, 7.393], [7.928, 0.941, 5.092], [8.894, 6.418, 10.082], [3.61, 0.916, 3.212], [5.216, 4.092, 6.894], [9.521, 6.248, 4.974], [1.221, 7.531, 6.762], [9.893, 4.819, 7.603], [5.154, 4.824, 1.322], [0.975, 0.863, 1.561], [5.284, 0.526, 0.623], [6.872, 8.269, 8.451], [1.469, 8.069, 0.809]]}}, "structure_relaxed_by_dft": {"cubic_cell_side_angstrom": 10.141, "positions_angstrom": {"Mg": [[6.505, 5.678, 4.281], [1.18, 2.504, 8.988]], "N": [[3.996, 1.243, 1.544], [7.42, 2.481, 4.543], [1.787, 1.014, 3.189], [8.02, 2.267, 9.346], [0.034, 6.291, 6.619], [2.467, 0.999, 8.194], [8.393, 5.103, 4.542], [6.122, 4.378, 2.755], [9.475, 0.809, 1.364], [6.464, 4.333, 0.274], [5.168, 7.762, 8.706], [8.808, 5.073, 8.98]], "O": [[1.28, 0.89, 5.86], [1.104, 4.193, 8.183], [3.723, 4.046, 1.561], [5.482, 4.185, 5.243], [5.147, 9.048, 0.871], [4.932, 6.4, 1.092], [6.705, 1.055, 1.217], [8.65, 7.693, 4.748], [4.622, 2.044, 3.934], [5.057, 0.913, 9.191], [3.583, 2.968, 9.49], [0.029, 2.851, 4.462], [3.45, 7.002, 3.894], [0.189, 7.231, 0.17], [9.337, 0.467, 4.44], [9.132, 3.731, 6.652], [7.511, 9.773, 8.661], [7.755, 7.435, 9.527], [1.487, 7.872, 2.426], [2.572, 7.041, 7.563], [6.616, 4.024, 7.682], [6.937, 9.818, 4.888], [4.454, 2.706, 7.144], [10.023, 0.991, 8.229], [4.353, 8.177, 6.144], [8.393, 5.832, 1.433], [8.005, 1.16, 6.687], [4.606, 5.581, 7.111], [1.624, 2.284, 0.835], [5.995, 7.568, 4.387], [2.883, 7.622, 0.172], [7.103, 7.923, 6.848], [0.69, 6.067, 4.011], [8.403, 3.141, 1.757], [1.584, 8.068, 5.231], [1.529, 9.708, 0.714], [4.096, 9.603, 3.831], [0.787, 8.909, 7.477]], "Si": [[1.8, 7.226, 3.848], [4.181, 7.134, 7.406], [8.359, 0.991, 8.245], [3.235, 2.639, 0.887], [7.256, 8.294, 5.277], [7.533, 4.458, 1.657], [8.207, 1.721, 0.916], [3.892, 1.773, 8.387], [4.508, 7.711, 0.186], [5.881, 3.084, 4.039], [8.797, 3.564, 5.043], [0.607, 1.315, 4.46], [4.402, 8.168, 4.531], [7.472, 3.913, 9.058], [1.192, 0.344, 7.392], [7.929, 0.941, 5.092], [8.894, 6.412, 10.093], [3.584, 0.914, 3.203], [5.23, 4.1, 6.883], [9.504, 6.269, 4.984], [1.24, 7.53, 6.764], [9.921, 4.832, 7.614], [5.149, 4.8, 1.293], [0.943, 0.86, 1.554], [5.288, 0.524, 0.629], [6.883, 8.267, 8.451], [1.456, 8.095, 0.818]]}}, "run_times": ["a learned potential's quench at 7 K/ps in LAMMPS, 4 melts to a run, 4 runs (397 to 403 atoms): 3,642 to 3,719 s each on 4 vCPUs (AMD EPYC).", "a learned potential's quench of 6 small cells in LAMMPS (79 atoms): 256 s on 4 vCPUs (AMD EPYC).", "r²SCAN relaxation, 6 runs (79 atoms): 18 to 64 s each on 16 vCPUs (AMD EPYC, Intel Xeon).", "r²SCAN single point, 6 runs (79 atoms): 6 to 10 s each on 16 vCPUs (AMD EPYC).", "HSE06 single point, 6 runs (79 atoms): 22 to 113 s each on 16 vCPUs (AMD EPYC, Intel Xeon)."]}